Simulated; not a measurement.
{"formula": "ZnTe", "space_group": "P6_3mc", "property": "Bader charges", "method": {"name": "r²SCAN+rVV10, with Bader's analysis of the density", "program": "our DFT code", "known_error": "In our tests on over 100 crystals, our DFT code's and VASP's mean charges of an element differed by 0.01 e in the median, and by about 0.3 e at most, in perchlorates, where our DFT code's match a calculation with all the electrons."}, "notes": ["A Bader charge is not an oxidation state: in a salt it's usually smaller, and in an alloy it also counts how the atoms share the space.", "Our own script averages the atoms' charges, and gives any maximum of the density on a bond between two like atoms of a non-metal or metalloid to those atoms.", "The values leave out spin–orbit coupling.", "The remaining notes are on the crystal's structure and ground state.", "A crystal with this formula and space group has been made, but this one began from another, predicted structure, and needn't have the same arrangement of atoms.", "The gap in r²SCAN+rVV10 is typically 20 to 30% too narrow, by our tests.", "With spin–orbit coupling a gap in r²SCAN+rVV10 is usually too narrow, so it needn't be nearer the real one than the gap without."], "values": {"mean_charges_e": {"Zn": 0.6, "Te": -0.6}, "mean_basin_volumes_Å3": {"Zn": 16.8, "Te": 39.4}}, "structure": {"cell": {"a": 4.297, "c": 28.127}, "sites": [["Zn", "2a", 0, 0, 0], ["Zn", "2b", "1/3", "2/3", 0.1248], ["Zn", "2b", "1/3", "2/3", 0.3752], ["Zn", "2b", "1/3", "2/3", 0.7499], ["Te", "2a", 0, 0, 0.0936], ["Te", "2b", "1/3", "2/3", 0.2184], ["Te", "2b", "1/3", "2/3", 0.4687], ["Te", "2b", "1/3", "2/3", 0.8438]], "relaxed_in": "r²SCAN+rVV10", "starting_structure": "a guess, made by putting other elements into another crystal's structure, and relaxing or resizing it with learned potentials"}, "ground_state": {"method": "r²SCAN+rVV10", "program": "our DFT code", "energy_above_hull_meV_per_atom": 0, "magnetic_order": "none"}, "run_times": {"this_property": ["Our DFT code, r²SCAN+rVV10 single point with Bader charges (16 atoms, 162 k-points): 67 s on 4 vCPUs (AMD EPYC)."]}}